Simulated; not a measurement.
{"material": "Pnma ScAlO₃(001) on P-3m1 SrMg₂N₂(10-11)", "family": "junctions of semiconductors and insulators", "design": {"substrate": "SrMg2N2", "film": "ScAlO3", "fit": 1}, "method": "One abrupt interface between two stoichiometric slabs in vacuum, at 0 K, with the film strained to the substrate. Indices are on the axes of each space group's standard setting. Each crystal was relaxed beforehand in r²SCAN+rVV10 in VASP. The learned potential PET-MAD ranked its faces and endings, and with D3 chose the arrangement, and but for magnetic metals and some other magnets set the film's thinning and inner displacements and each slab's far face, which DFT holds as they are. r²SCAN+rVV10 in our DFT code (PAW, 480 eV, dipole correction) relaxed up to 6 Å on each side of the interface, and the same atoms of each slab alone, for up to three pairs of endings. The values are those of the pair with the highest work of separation less the cost of its two cuts, which is the potential's less what the bare slabs gain in DFT. Band edges are those of the unstrained bulk crystals in HSE06, plus any spin–orbit shift from r²SCAN in VASP, lined up by the atoms' potentials in each slab's middle, and followed to the interface along any field there.", "check_against_measurements": {"summary": "The valence offsets were compared with published measurements on 103 pairs, whatever face was measured, and the conduction offsets on 40, many of them derived from measured gaps. They were 0.91 and 0.93 eV off (root mean square). Half of the valence offsets were within 0.38 eV, but 19 missed by over 1 eV, and the worst by 3.9 eV. Sorted afterwards, those with a face that is said to be made neutral by a partly filled plane, or with a warning of a field, did no better than predicting no change, and those with a gap of over 6 eV were about 1.2 eV off. The work and the dipole are unchecked. About a fifth of the library was added after this comparison: most of its magnets, ordered alloys and semimetals, every crystal of over 24 atoms, and those with Pr, Nd or a noble gas.", "properties": {"valence offset": {"bar": "missed, with a mean error in a change of 0.92 eV, against a bar of 0.35 and 1.76 for predicting no change", "least_change_taken_as_resolved": "0.95 eV"}, "conduction offset": {"bar": "missed, with a mean error in a change of 0.70 eV, against a bar of 0.35 and 1.42 for predicting no change", "least_change_taken_as_resolved": "0.95 eV"}}}, "warnings": ["Nothing tests how far the two crystals would react in time, or whether this interface could be grown. Other faces, endings or oxygen contents can give very different values."], "substrate": {"formula": "SrMg2N2", "space_group": "P-3m1", "lattice_lengths_A": [3.603, 3.603, 6.334], "face": "(10-11)", "cells_in_the_ending": 1, "outer_planes_before_relaxing": "Mg, SrN₂ at 0.8 Å, Mg at 1.7 Å, Mg at 2.8 Å", "on_the_relaxed_bare_face": "each element's outermost atom lies at a depth of 0.0 Å for Mg, 0.5 Å for Sr and 0.5 Å for N", "hse06_gap_eV": 2.95, "r2scan_rvv10_gap_without_spin_orbit_coupling_eV": 2.42, "spin_orbit_coupling_included": true, "bare_ionisation_energy_eV": 3.59, "bare_electron_affinity_eV": 0.65}, "film": {"formula": "ScAlO3", "space_group": "Pnma", "lattice_lengths_A": [5.224, 7.183, 4.926], "face": "(001)", "cells_in_the_ending": 1, "outer_planes_before_relaxing": "O₂, O at 0.4 Å, Sc₂Al₂ at 0.9 Å, O at 1.5 Å", "on_the_relaxed_bare_face": "each element's outermost atom lies at a depth of 0.0 Å for O, 0.4 Å for Sc and 0.8 Å for Al", "note": "The lattice lengths are the unstrained crystal's, and the bare levels the strained film's.", "hse06_gap_eV": 6.54, "r2scan_rvv10_gap_without_spin_orbit_coupling_eV": 5.15, "spin_orbit_coupling_included": false, "bare_ionisation_energy_eV": 7.66, "bare_electron_affinity_eV": 1.13}, "fit": "2 cells of ScAlO₃(001) on 3 of SrMg₂N₂(10-11), with [1-10] along [1-10-1], in 76.3 Å² and 265 atoms; the film is strained by +3.5% and −1.7% in the plane and −0.4% along its normal", "values": {"valence_offset_eV": -3.29, "conduction_offset_eV": 0.3, "work_of_separation_J_per_m2": 0.99, "shortest_distance_across_A": 2.07, "interface_dipole_eV": 0.78, "alignment": "straddling (type I), with the lower conduction edge in SrMg₂N₂ and the higher valence edge in SrMg₂N₂"}, "standard_errors": {}, "definitions": {"valence_offset_eV": "The film's valence edge less the substrate's.", "conduction_offset_eV": "The film's conduction edge less the substrate's.", "work_of_separation_J_per_m2": "The energy to part the interface into two relaxed slabs, with the film still strained.", "shortest_distance_across_A": "The shortest distance between an atom of the substrate and one of the film.", "interface_dipole_eV": "How far joining raises the film's levels against the substrate's, from where a common vacuum level puts them."}, "search": ["the learned potential PET-MAD, with D3's dispersion, relaxed 32 placings, and has a work of separation of 1.21 J/m² for this one", "SrMg₂N₂ ends, before relaxing and in one cell of its face, in Mg, SrN₂ at 0.8 Å, Mg at 1.7 Å, Mg at 2.8 Å", "ScAlO₃ ends, before relaxing and in one cell of its face, in O₂, O at 0.4 Å, Sc₂Al₂ at 0.9 Å, O at 1.5 Å"], "other_endings": [], "bonding": "shortest distance across 2.07 Å (Sc–N, the film's atom first); contacts within 1.17 times their covalent radii and 0.7 Å of both atoms' shortest: Sc–N 1.3 per nm² at 2.07 Å, O–Mg 3.9 per nm² at 2.15–2.30 Å, O–Sr 2.6 per nm² at 2.49–2.65 Å, Al–Mg 2.6 per nm² at 2.85–2.95 Å, Al–Sr 1.3 per nm² at 3.49 Å, Sc–Sr 1.3 per nm² at 3.94 Å", "structure": {"cell_A": [[-5.404, -7.061, 0.0], [5.404, -7.061, 0.0], [0.0, 0.0, 53.76]], "symbols": "Mg N Sr N Mg Mg N Sr N Mg Mg N Sr N Mg Mg N Sr N Mg Mg N Sr N Mg Mg N Sr N Mg Mg N Sr N Mg Mg N Sr N Mg Mg N Sr N Mg Mg N Sr N Mg Mg N Sr N Mg Mg N Sr N Mg Mg N Sr N Mg Mg N Sr N Mg Mg N Sr N Mg Mg N Sr N Mg Mg N Sr N Mg Mg N Sr N Mg Mg N Sr N Mg Mg N Sr N Mg Mg N Sr N Mg O O O Sc Al Al Sc O O O O O O Sc Al Al Sc O O O O O O Sc Al Al Sc O O O O O O Sc Al Al Sc O O O O O O Sc Al Al Sc O O O O O O Sc Al Al Sc O O O O O O Sc Al Al Sc O O O O O O Sc Al Al Sc O O O O O O Sc Al Al Sc O O O O O O Sc Al Al Sc O O O O O O Sc Al Al Sc O O O O O O Sc Al Al Sc O O O O O O Sc Al Al Sc O O O O O O Sc Al Al Sc O O O O O O Sc Al Al Sc O O O O O O Sc Al Al Sc O O O", "substrate_atoms": 105, "positions_from_the_learned_potential_A": [[-1.8, -4.28, 7.46], [-0.0, -3.34, 7.97], [3.61, -8.21, 7.92], [-1.8, -6.25, 8.37], [-0.0, -5.32, 9.05], [-0.0, -2.84, 10.04], [3.6, -8.95, 10.74], [-1.8, -6.93, 10.92], [-0.0, -4.83, 11.1], [-1.8, -3.88, 11.74], [3.6, -8.53, 12.88], [0.0, -0.51, 13.56], [0.0, -5.51, 13.71], [-1.8, -3.46, 13.86], [0.0, -2.5, 14.54], [-0.0, -0.09, 15.68], [0.0, -6.19, 16.36], [-1.8, -4.14, 16.51], [-0.0, -2.08, 16.65], [3.6, -8.18, 17.34], [-0.0, -5.78, 18.47], [-1.8, -4.81, 19.16], [0.0, -2.76, 19.31], [3.6, -7.76, 19.45], [-1.8, -6.8, 20.14], [-1.82, -4.41, 21.31], [-0.0, -3.44, 21.87], [3.58, -8.48, 22.12], [-1.81, -6.36, 22.3], [0.01, -5.45, 22.97], [0.04, -3.01, 23.93], [3.66, -9.13, 24.56], [-1.8, -7.23, 25.17], [0.13, -4.86, 25.01], [-1.65, -3.92, 25.74], [1.8, -4.28, 7.46], [-1.8, -10.4, 7.97], [-3.6, -8.21, 7.92], [1.8, -6.25, 8.37], [3.6, -5.32, 9.05], [-1.8, -9.9, 10.04], [-3.6, -8.95, 10.74], [1.8, -6.93, 10.92], [3.6, -4.83, 11.1], [1.8, -3.88, 11.74], [-3.6, -8.53, 12.88], [-1.8, -7.57, 13.56], [3.6, -5.51, 13.71], [1.8, -3.46, 13.86], [-1.8, -9.56, 14.54], [-1.8, -7.15, 15.68], [3.6, -6.19, 16.36], [1.8, -4.14, 16.51], [-1.8, -9.14, 16.65], [-3.6, -8.18, 17.34], [3.6, -5.78, 18.47], [1.8, -4.81, 19.16], [-1.8, -9.82, 19.31], [-3.6, -7.76, 19.45], [1.8, -6.8, 20.14], [1.78, -4.38, 21.26], [-1.79, -10.47, 21.83], [-3.61, -8.37, 22.1], [1.78, -6.39, 22.21], [3.6, -5.47, 22.84], [-1.79, -10.06, 23.88], [-3.63, -9.0, 24.61], [1.88, -6.88, 25.07], [3.52, -4.93, 24.79], [1.93, -3.82, 25.59], [-0.0, -11.35, 7.46], [1.8, -10.4, 7.97], [0.0, -8.21, 7.92], [-0.0, -13.31, 8.37], [-3.61, -5.32, 9.05], [1.8, -9.9, 10.04], [-0.0, -8.95, 10.74], [-0.0, -13.99, 10.92], [-3.6, -4.83, 11.1], [-0.0, -10.94, 11.74], [-0.0, -8.53, 12.88], [1.8, -7.57, 13.56], [-3.6, -5.51, 13.71], [-0.0, -10.52, 13.86], [1.8, -9.56, 14.54], [1.8, -7.15, 15.68], [-3.6, -6.19, 16.36], [0.0, -11.2, 16.51], [1.8, -9.14, 16.65], [0.0, -8.18, 17.34], [-3.6, -5.78, 18.47], [0.0, -11.87, 19.16], [1.8, -9.82, 19.31], [-0.0, -7.76, 19.45], [0.0, -13.86, 20.14], [0.03, -11.45, 21.28], [1.79, -10.53, 22.02], [0.03, -8.4, 22.15], [0.02, -13.43, 22.26], [-3.61, -5.43, 23.03], [1.79, -9.99, 24.2], [-0.04, -9.16, 24.75], [-0.13, -0.22, 25.09], [-3.63, -4.93, 25.49], [-0.23, -11.22, 25.63], [-5.33, -6.97, 46.3], [0.07, -3.06, 46.3], [-3.71, -5.02, 46.0], [-0.98, -8.55, 45.64], [1.75, -10.33, 45.49], [-3.66, -6.76, 45.49], [-0.43, -12.08, 45.59], [-3.12, -8.55, 45.54], [-1.9, -6.37, 44.6], [-1.9, -3.67, 44.6], [-4.5, -6.46, 43.88], [0.9, -10.63, 43.88], [-0.56, -1.49, 43.65], [-3.09, -5.02, 43.21], [-0.83, -10.32, 43.08], [4.58, -6.78, 43.08], [-3.96, -8.55, 42.87], [-1.04, -5.02, 42.48], [-2.46, -7.23, 42.12], [-2.46, -9.87, 42.12], [-5.18, -7.22, 41.51], [0.23, -2.81, 41.51], [-3.74, -5.02, 41.19], [-1.21, -8.55, 40.7], [1.9, -10.31, 40.6], [-3.5, -6.78, 40.6], [-0.39, -12.08, 40.51], [-3.26, -8.55, 40.02], [-1.84, -6.35, 39.68], [-1.84, -3.68, 39.68], [-4.54, -6.35, 39.08], [0.86, -10.74, 39.08], [-0.56, -1.49, 38.74], [-3.09, -5.02, 38.25], [-0.8, -10.31, 38.15], [4.6, -6.78, 38.15], [-3.92, -8.55, 38.05], [-1.04, -5.02, 37.56], [-2.46, -7.21, 37.22], [-2.46, -9.88, 37.23], [-5.17, -7.21, 36.62], [0.24, -2.82, 36.62], [-3.74, -5.02, 36.29], [-1.21, -8.55, 35.8], [1.9, -10.31, 35.7], [-3.5, -6.78, 35.7], [-0.39, -12.08, 35.6], [-3.26, -8.55, 35.11], [-1.84, -6.35, 34.77], [-1.84, -3.68, 34.77], [-4.54, -6.35, 34.17], [0.86, -10.74, 34.17], [-0.56, -1.49, 33.83], [-3.09, -5.02, 33.34], [-0.8, -10.31, 33.24], [4.6, -6.78, 33.24], [-3.92, -8.55, 33.15], [-1.04, -5.02, 32.65], [-2.48, -7.23, 32.32], [-2.46, -9.88, 32.28], [-5.18, -7.19, 31.68], [0.26, -2.81, 31.73], [-3.72, -5.01, 31.33], [-1.23, -8.51, 30.94], [1.9, -10.33, 30.71], [-3.5, -6.76, 30.71], [-0.35, -12.09, 30.71], [-3.25, -8.57, 30.15], [-1.75, -6.49, 30.04], [-1.72, -3.45, 30.03], [-4.61, -6.38, 29.21], [0.85, -10.66, 29.15], [-0.35, -1.48, 28.17], [-3.5, -5.05, 27.62], [-0.88, -10.36, 28.37], [4.54, -6.75, 28.36], [-3.67, -8.69, 28.16], [-1.21, -5.0, 27.79], [-2.6, -7.11, 27.51], [-2.6, -10.32, 27.44], [0.07, -6.97, 46.3], [0.07, -10.12, 46.3], [1.7, -5.02, 46.0], [-0.98, -1.49, 45.64], [1.75, -3.27, 45.49], [1.75, -6.76, 45.49], [-0.43, -5.02, 45.59], [2.29, -8.55, 45.54], [3.5, -6.37, 44.6], [-1.9, -10.73, 44.6], [0.9, -6.46, 43.88], [0.9, -3.57, 43.88], [-0.56, -8.55, 43.65], [2.32, -5.02, 43.21], [-0.83, -3.26, 43.08], [-0.83, -6.78, 43.08], [1.45, -8.55, 42.87], [-1.04, -12.08, 42.48], [2.94, -7.23, 42.12], [2.94, -9.87, 42.12], [0.23, -7.22, 41.51], [0.23, -9.87, 41.51], [1.67, -5.02, 41.19], [4.19, -8.55, 40.7], [1.9, -3.25, 40.6], [1.9, -6.78, 40.6], [-0.39, -5.02, 40.51], [2.14, -8.55, 40.02], [3.57, -6.35, 39.68], [-1.84, -10.74, 39.68], [0.87, -6.35, 39.08], [0.86, -3.68, 39.08], [-0.56, -8.55, 38.74], [2.32, -5.02, 38.25], [-0.8, -3.25, 38.15], [-0.8, -6.78, 38.15], [1.49, -8.55, 38.05], [-1.04, -12.08, 37.56], [2.94, -7.21, 37.22], [2.94, -9.88, 37.23], [0.24, -7.21, 36.62], [0.24, -9.88, 36.62], [1.67, -5.02, 36.29], [4.19, -8.55, 35.8], [1.9, -3.25, 35.7], [1.9, -6.78, 35.7], [-0.39, -5.02, 35.6], [2.14, -8.55, 35.11], [3.57, -6.35, 34.77], [-1.84, -10.74, 34.77], [0.87, -6.35, 34.17], [0.86, -3.68, 34.17], [-0.56, -8.55, 33.83], [2.32, -5.02, 33.34], [-0.8, -3.25, 33.24], [-0.8, -6.78, 33.24], [1.49, -8.55, 33.15], [-1.04, -12.08, 32.65], [2.93, -7.21, 32.29], [2.92, -9.86, 32.32], [0.26, -7.23, 31.73], [0.22, -9.9, 31.67], [1.64, -5.02, 31.31], [4.14, -8.57, 31.03], [1.87, -3.24, 30.78], [1.85, -6.79, 30.78], [-0.42, -4.99, 30.69], [2.15, -8.52, 30.16], [3.57, -6.36, 29.86], [-1.84, -10.78, 29.85], [0.77, -6.36, 29.2], [0.79, -3.66, 29.19], [-0.52, -8.54, 28.49], [2.29, -5.08, 28.49], [-0.99, -3.27, 28.41], [-1.03, -6.71, 28.43], [1.67, -8.58, 28.2], [-0.62, -12.07, 27.58], [2.82, -6.93, 27.49], [2.85, -10.02, 27.48]], "relaxed_positions_A": [[-1.8, -4.28, 7.46], [-0.0, -3.34, 7.97], [3.61, -8.21, 7.92], [-1.8, -6.25, 8.37], [-0.0, -5.32, 9.05], [-0.0, -2.84, 10.04], [3.6, -8.95, 10.74], [-1.8, -6.93, 10.92], [-0.0, -4.83, 11.1], [-1.8, -3.88, 11.74], [3.6, -8.53, 12.88], [0.0, -0.51, 13.56], [0.0, -5.51, 13.71], [-1.8, -3.46, 13.86], [0.0, -2.5, 14.54], [0.0, -0.09, 15.68], [0.0, -6.19, 16.36], [-1.8, -4.14, 16.51], [0.0, -2.08, 16.65], [3.6, -8.18, 17.34], [0.0, -5.78, 18.47], [-1.8, -4.81, 19.16], [0.0, -2.76, 19.31], [3.6, -7.76, 19.45], [-1.8, -6.8, 20.14], [-1.8, -4.4, 21.29], [0.0, -3.44, 21.89], [3.57, -8.45, 22.1], [-1.81, -6.38, 22.31], [0.01, -5.43, 22.98], [0.02, -2.98, 23.94], [3.64, -9.11, 24.56], [-1.82, -7.2, 25.17], [0.1, -4.84, 25.04], [-1.66, -3.86, 25.74], [1.8, -4.28, 7.46], [-1.8, -10.4, 7.97], [-3.6, -8.21, 7.92], [1.8, -6.25, 8.37], [3.6, -5.32, 9.05], [-1.8, -9.9, 10.04], [-3.6, -8.95, 10.74], [1.8, -6.93, 10.92], [3.6, -4.83, 11.1], [1.8, -3.88, 11.74], [-3.6, -8.53, 12.88], [-1.8, -7.57, 13.56], [3.6, -5.51, 13.71], [1.8, -3.46, 13.86], [-1.8, -9.56, 14.54], [-1.8, -7.15, 15.68], [3.6, -6.19, 16.36], [1.8, -4.14, 16.51], [-1.8, -9.14, 16.65], [-3.6, -8.18, 17.34], [3.6, -5.78, 18.47], [1.8, -4.81, 19.16], [-1.8, -9.82, 19.31], [-3.6, -7.76, 19.45], [1.8, -6.8, 20.14], [1.78, -4.38, 21.25], [-1.79, -10.47, 21.86], [-3.6, -8.39, 22.08], [1.78, -6.4, 22.24], [3.59, -5.45, 22.86], [-1.79, -10.05, 23.91], [-3.62, -9.0, 24.61], [1.89, -6.91, 25.06], [3.52, -4.93, 24.83], [1.91, -3.81, 25.59], [-0.0, -11.35, 7.46], [1.8, -10.4, 7.97], [0.0, -8.21, 7.92], [-0.0, -13.31, 8.37], [-3.61, -5.32, 9.05], [1.8, -9.9, 10.04], [-0.0, -8.95, 10.74], [-0.0, -13.99, 10.92], [-3.6, -4.83, 11.1], [-0.0, -10.94, 11.74], [0.0, -8.53, 12.88], [1.8, -7.57, 13.56], [-3.6, -5.51, 13.71], [0.0, -10.52, 13.86], [1.8, -9.56, 14.54], [1.8, -7.15, 15.68], [-3.6, -6.19, 16.36], [0.0, -11.2, 16.51], [1.8, -9.14, 16.65], [0.0, -8.18, 17.34], [-3.6, -5.78, 18.47], [0.0, -11.87, 19.16], [1.8, -9.82, 19.31], [0.0, -7.76, 19.45], [0.0, -13.86, 20.14], [0.01, -11.44, 21.27], [1.78, -10.54, 22.04], [0.02, -8.39, 22.13], [0.01, -13.45, 22.29], [-3.61, -5.45, 22.94], [1.79, -10.0, 24.16], [-0.03, -9.17, 24.81], [-0.12, -0.16, 25.02], [-3.65, -4.94, 25.6], [-0.22, -11.2, 25.66], [-5.31, -7.0, 46.29], [0.09, -3.09, 46.29], [-3.69, -5.04, 45.99], [-0.96, -8.57, 45.62], [1.76, -10.36, 45.47], [-3.64, -6.79, 45.47], [-0.42, -12.1, 45.57], [-3.1, -8.57, 45.52], [-1.88, -6.39, 44.59], [-1.88, -3.69, 44.59], [-4.48, -6.49, 43.86], [0.92, -10.66, 43.86], [-0.54, -1.51, 43.63], [-3.07, -5.04, 43.19], [-0.81, -10.34, 43.06], [4.6, -6.8, 43.06], [-3.94, -8.57, 42.86], [-1.02, -5.04, 42.47], [-2.44, -7.25, 42.1], [-2.44, -9.89, 42.1], [-5.16, -7.25, 41.5], [0.25, -2.84, 41.5], [-3.72, -5.04, 41.18], [-1.19, -8.57, 40.69], [1.92, -10.34, 40.59], [-3.48, -6.81, 40.59], [-0.37, -12.1, 40.49], [-3.25, -8.57, 40.0], [-1.82, -6.38, 39.66], [-1.82, -3.71, 39.66], [-4.52, -6.38, 39.06], [0.88, -10.77, 39.06], [-0.55, -1.51, 38.72], [-3.07, -5.04, 38.23], [-0.78, -10.34, 38.14], [4.62, -6.81, 38.14], [-3.9, -8.57, 38.04], [-1.02, -5.04, 37.55], [-2.44, -7.24, 37.21], [-2.45, -9.91, 37.21], [-5.15, -7.24, 36.61], [0.26, -2.85, 36.61], [-3.72, -5.04, 36.27], [-1.19, -8.57, 35.78], [1.92, -10.34, 35.68], [-3.48, -6.81, 35.68], [-0.37, -12.1, 35.58], [-3.25, -8.57, 35.09], [-1.82, -6.38, 34.76], [-1.82, -3.71, 34.76], [-4.52, -6.38, 34.15], [0.88, -10.77, 34.15], [-0.55, -1.51, 33.82], [-3.07, -5.04, 33.33], [-0.78, -10.34, 33.23], [4.62, -6.81, 33.23], [-3.9, -8.57, 33.13], [-1.02, -5.04, 32.64], [-2.48, -7.25, 32.34], [-2.45, -9.91, 32.31], [-5.16, -7.23, 31.68], [0.28, -2.83, 31.73], [-3.71, -5.04, 31.34], [-1.21, -8.55, 30.9], [1.92, -10.36, 30.71], [-3.49, -6.79, 30.71], [-0.33, -12.11, 30.68], [-3.23, -8.6, 30.17], [-1.73, -6.52, 30.07], [-1.7, -3.5, 30.07], [-4.59, -6.4, 29.21], [0.85, -10.7, 29.16], [-0.38, -1.51, 28.36], [-3.42, -5.07, 27.66], [-0.91, -10.37, 28.41], [4.52, -6.79, 28.4], [-3.68, -8.69, 28.18], [-1.19, -5.04, 27.87], [-2.57, -7.15, 27.54], [-2.59, -10.28, 27.49], [0.09, -7.0, 46.29], [0.09, -10.15, 46.29], [1.71, -5.04, 45.99], [-0.96, -1.51, 45.62], [1.76, -3.3, 45.47], [1.76, -6.79, 45.47], [-0.42, -5.04, 45.57], [2.31, -8.57, 45.52], [3.52, -6.39, 44.59], [-1.88, -10.75, 44.59], [0.92, -6.49, 43.86], [0.92, -3.6, 43.86], [-0.54, -8.57, 43.63], [2.34, -5.04, 43.19], [-0.81, -3.28, 43.06], [-0.81, -6.8, 43.06], [1.47, -8.57, 42.86], [-1.02, -12.1, 42.47], [2.96, -7.25, 42.1], [2.96, -9.89, 42.1], [0.25, -7.25, 41.5], [0.25, -9.9, 41.5], [1.68, -5.04, 41.18], [4.21, -8.57, 40.69], [1.92, -3.28, 40.59], [1.92, -6.81, 40.59], [-0.37, -5.04, 40.49], [2.16, -8.57, 40.0], [3.59, -6.38, 39.66], [-1.82, -10.77, 39.66], [0.88, -6.38, 39.06], [0.88, -3.71, 39.06], [-0.55, -8.57, 38.72], [2.33, -5.04, 38.23], [-0.78, -3.28, 38.14], [-0.78, -6.81, 38.14], [1.51, -8.57, 38.04], [-1.02, -12.1, 37.55], [2.96, -7.24, 37.21], [2.96, -9.91, 37.21], [0.26, -7.24, 36.61], [0.26, -9.91, 36.61], [1.68, -5.04, 36.27], [4.21, -8.57, 35.78], [1.92, -3.28, 35.68], [1.92, -6.81, 35.68], [-0.37, -5.04, 35.58], [2.16, -8.57, 35.09], [3.59, -6.38, 34.76], [-1.82, -10.77, 34.76], [0.88, -6.38, 34.15], [0.88, -3.71, 34.15], [-0.55, -8.57, 33.82], [2.33, -5.04, 33.33], [-0.78, -3.28, 33.23], [-0.78, -6.81, 33.23], [1.51, -8.57, 33.13], [-1.02, -12.1, 32.64], [2.95, -7.24, 32.31], [2.94, -9.89, 32.34], [0.28, -7.26, 31.72], [0.25, -9.92, 31.67], [1.66, -5.05, 31.35], [4.17, -8.59, 30.99], [1.9, -3.28, 30.78], [1.88, -6.81, 30.77], [-0.38, -5.03, 30.67], [2.17, -8.55, 30.17], [3.58, -6.39, 29.9], [-1.83, -10.78, 29.91], [0.81, -6.38, 29.21], [0.82, -3.7, 29.21], [-0.51, -8.57, 28.61], [2.33, -5.11, 28.4], [-0.97, -3.31, 28.45], [-1.02, -6.75, 28.46], [1.68, -8.62, 28.2], [-0.78, -12.1, 27.71], [2.83, -7.02, 27.52], [2.89, -10.05, 27.52]], "largest_force_eV_per_A": 0.035}, "run_times": ["structure search with the learned potential PET-MAD and D3 (265 atoms): 867 s on 16 vCPUs (AMD EPYC).", "r²SCAN+rVV10 potentials and edges of a bulk crystal in our DFT code, 2 runs (5 to 20 atoms): 5 to 6 s each on 16 vCPUs (AMD EPYC).", "HSE06 band edges of a bulk crystal in our DFT code, 2 runs (5 to 20 atoms): 9 to 11 s each on 16 vCPUs (AMD EPYC, Intel Xeon).", "r²SCAN+rVV10 relaxation of a slab in our DFT code, 3 runs (105 to 265 atoms): 95 to 1,039 s each on 16 vCPUs (AMD EPYC, Intel Xeon).", "r²SCAN+rVV10 single point of a slab in our DFT code (265 atoms): 465 s on 60 vCPUs (Intel Xeon).", "r²SCAN+rVV10 single point of a slab in our DFT code, 2 runs (105 to 160 atoms): 113 to 192 s each on 16 vCPUs (AMD EPYC)."]}